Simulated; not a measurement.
{"material": "amorphous Si₆₇Ta₂₆Sc₇ oxide", "family": "silicate, aluminate and oxynitride glasses", "design": {"Al": 0, "Mg": 0, "Sr": 0, "La": 0, "Y": 0, "Sc": 7, "Ta": 26, "Ti": 0, "nitrogen": 0}, "nominal_atomic_percent": {"Si": 21.65, "Ta": 8.4, "Sc": 2.26, "O": 67.69}, "method": "One small cell of this glass, which a learned potential quenched from the melt. r²SCAN in the DFT code relaxed the atoms without spin, in a cell whose volume the potential had set, and HSE06 was run on the result. A gap lies between a cell's highest filled and lowest empty levels at Γ, so tail and defect states count. The formation energy is from the elements' crystals and O₂ and N₂ molecules, with no correction. The quench is many orders of magnitude faster than any real melt's, and the glass has no hydrogen or pores, so a deposited film may be denser or lighter. This composition may crystallise or unmix when it is really melted.", "check_against_measurements": "None of these values has been checked against measurements.", "atoms_in_the_cell": {"O": 53, "Sc": 1, "Si": 17, "Ta": 7}, "shows_crystalline_order": false, "formation_energy_ev_per_atom": -2.927, "r2scan_gap_ev": 4.195, "hse06_gap_ev": 5.338, "relaxation": {"converged": true, "steps": 12, "energy_change_ev": -0.291, "largest_force_left_ev_per_angstrom": 0.043}, "structure_from_the_learned_potential": {"cubic_cell_side_angstrom": 10.688, "positions_angstrom": {"O": [[3.796, 1.249, 6.71], [8.047, 10.265, 4.634], [10.432, 2.394, 3.517], [2.263, 6.665, 6.801], [1.492, 8.293, 2.253], [4.319, 3.129, 4.59], [6.211, 3.956, 2.981], [6.54, 1.697, 4.27], [0.391, 6.256, 0.928], [2.632, 9.629, 4.131], [8.476, 1.568, 8.261], [5.683, 10.524, 1.171], [1.023, 3.846, 5.364], [9.286, 8.25, 5.829], [7.342, 6.27, 5.696], [7.148, 5.2, 8.074], [1.1, 0.257, 2.371], [5.294, 10.087, 4.442], [9.456, 2.651, 6.014], [3.811, 7.036, 8.89], [6.964, 8.524, 2.187], [1.877, 2.712, 1.996], [9.225, 6.622, 9.539], [2.803, 3.874, 7.055], [9.258, 8.239, 0.889], [3.931, 3.869, 0.816], [5.637, 8.623, 7.466], [8.502, 0.666, 0.49], [6.478, 3.859, 5.763], [4.975, 5.822, 6.758], [6.169, 2.131, 10.679], [3.292, 9.352, 7.159], [5.574, 5.73, 10.381], [6.37, 0.387, 6.553], [3.124, 6.768, 0.692], [1.944, 2.765, 10.028], [5.271, 8.208, 0.11], [10.338, 5.903, 6.36], [0.388, 1.956, 7.978], [7.649, 6.239, 1.095], [9.995, 2.857, 10.191], [3.659, 1.308, 0.6], [0.616, 4.528, 8.599], [4.395, 8.605, 2.52], [0.923, 8.133, 10.295], [7.73, 3.985, 10.51], [4.204, 7.747, 5.051], [4.998, 0.246, 9.282], [1.967, 1.566, 4.443], [9.399, 4.704, 4.312], [9.878, 0.082, 6.472], [8.917, 7.191, 3.297], [10.662, 9.59, 4.185]], "Sc": [[5.827, 3.987, 1.07]], "Si": [[1.153, 1.733, 3.033], [5.119, 0.875, 0.096], [9.704, 1.527, 7.172], [1.281, 9.573, 3.234], [2.838, 2.719, 0.69], [4.4, 6.909, 10.358], [5.586, 8.966, 1.508], [9.46, 9.748, 5.264], [8.194, 7.545, 1.903], [0.583, 3.015, 9.236], [6.599, 0.238, 4.948], [10.208, 3.403, 4.773], [10.213, 7.311, 10.645], [5.953, 3.199, 4.363], [1.639, 7.368, 0.926], [6.447, 5.244, 6.585], [4.126, 9.004, 4.065]], "Ta": [[1.285, 5.121, 6.93], [8.257, 2.014, 10.123], [9.049, 6.501, 5.062], [2.969, 2.556, 5.703], [4.066, 7.511, 7.006], [7.558, 5.7, 9.868], [4.846, 10.393, 7.507]]}}, "structure_relaxed_by_dft": {"cubic_cell_side_angstrom": 10.688, "positions_angstrom": {"O": [[3.772, 1.213, 6.682], [8.087, 10.321, 4.64], [10.385, 2.368, 3.493], [2.261, 6.621, 6.823], [1.527, 8.301, 2.24], [4.3, 3.13, 4.625], [6.155, 3.975, 2.997], [6.548, 1.726, 4.262], [0.471, 6.216, 1.004], [2.686, 9.657, 4.08], [8.486, 1.516, 8.243], [5.635, 10.569, 1.182], [0.954, 3.813, 5.361], [9.225, 8.25, 5.795], [7.33, 6.271, 5.73], [7.192, 5.175, 8.114], [1.069, 0.241, 2.353], [5.325, 10.098, 4.501], [9.389, 2.582, 5.962], [3.864, 7.161, 8.938], [7.102, 8.716, 2.18], [1.778, 2.692, 1.921], [9.271, 6.475, 9.649], [2.779, 3.872, 7.01], [9.381, 8.233, 0.894], [3.845, 3.856, 0.842], [5.643, 8.632, 7.429], [8.48, 0.663, 0.358], [6.473, 3.866, 5.79], [5.005, 5.855, 6.837], [6.12, 2.152, 10.652], [3.297, 9.359, 7.163], [5.549, 5.686, 10.387], [6.388, 0.424, 6.563], [3.193, 6.789, 0.737], [1.907, 2.773, 9.974], [5.383, 8.184, 0.16], [10.351, 5.931, 6.304], [0.365, 2.007, 7.919], [7.591, 6.416, 1.053], [9.934, 2.863, 10.14], [3.609, 1.304, 0.53], [0.605, 4.556, 8.599], [4.517, 8.577, 2.565], [0.976, 8.033, 10.282], [7.699, 4.004, 10.678], [4.214, 7.777, 5.091], [5.034, 0.193, 9.283], [1.972, 1.585, 4.375], [9.302, 4.666, 4.328], [9.934, 0.06, 6.465], [8.904, 7.16, 3.279], [0.01, 9.545, 4.191]], "Sc": [[5.727, 3.981, 1.092]], "Si": [[1.105, 1.72, 3.003], [5.084, 0.881, 0.064], [9.693, 1.506, 7.139], [1.312, 9.576, 3.221], [2.77, 2.696, 0.649], [4.447, 6.936, 10.387], [5.664, 9.006, 1.525], [9.488, 9.742, 5.26], [8.254, 7.641, 1.89], [0.536, 3.03, 9.203], [6.632, 0.276, 4.964], [10.146, 3.37, 4.75], [10.284, 7.223, 10.685], [5.935, 3.217, 4.388], [1.694, 7.341, 0.945], [6.453, 5.242, 6.643], [4.174, 9.017, 4.081]], "Ta": [[1.255, 5.092, 6.916], [8.195, 2.033, 10.059], [9.021, 6.485, 5.052], [2.948, 2.51, 5.712], [4.01, 7.525, 7.019], [7.548, 5.662, 9.951], [4.878, 10.358, 7.492]]}}, "run_times": ["a learned potential's quench at 7 K/ps in LAMMPS, 4 melts to a run, 4 runs (396 to 402 atoms): 3,793 to 4,425 s each on 4 vCPUs (AMD EPYC).", "a learned potential's quench of 6 small cells in LAMMPS (77 atoms): 227 s on 4 vCPUs (AMD EPYC).", "r²SCAN relaxation, 6 runs (77 to 83 atoms): 67 to 107 s each on 16 vCPUs (AMD EPYC).", "r²SCAN single point, 6 runs (77 to 83 atoms): 5 to 15 s each on 16 vCPUs (AMD EPYC, Intel Xeon).", "HSE06 single point, 6 runs (77 to 83 atoms): 19 to 43 s each on 16 vCPUs (AMD EPYC, Intel Xeon)."]}